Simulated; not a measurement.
{"formula": "BaZr2O5", "space_group": "C2/m", "property": "elastic stiffness", "method": {"name": "r²SCAN, from the stresses under strains of about 1% with the atoms relaxed, at 0 K", "program": "dft", "known_error": "In our tests of r²SCAN on semiconductors and insulators without moments, the bulk modulus was typically 6% from the measured one (167 crystals), and the shear modulus 4%, mostly too high (57)."}, "notes": ["The constants are the independent ones, in Voigt's notation, with x along a and y in the plane of a and b.", "The first three moduli are a polycrystal's, as Hill's means of Reuss's and Voigt's bounds, and they give the sound speeds and the Debye temperature. The hydrostatic bulk modulus is a single crystal's, in the limit of zero pressure. The minimum conductivity is Cahill's estimate of what vibrations alone would carry in the same solid fully disordered, at high temperature, and isn't the crystal's.", "An elastically stable crystal can still have unstable vibrations.", "The remaining notes are on the crystal's structure and ground state.", "The gap in r²SCAN is typically 20 to 30% too narrow, by our tests."], "values": {"bulk_modulus_GPa": 126, "shear_modulus_GPa": 53.9, "young_modulus_GPa": 141, "poisson_ratio": 0.31, "elastically_stable": true, "elastic_constants_GPa": {"C11": 185, "C12": 95.2, "C13": 88.5, "C22": 285, "C23": 93.3, "C33": 151, "C44": 76.8, "C55": 41.7, "C66": 52.3, "C15": 1.0, "C25": -6.4, "C35": -10.7, "C46": -12.8}, "density_g_per_cm3": 5.44, "hydrostatic_bulk_modulus_GPa": 121, "bulk_modulus_bounds_GPa": [121, 131], "shear_modulus_bounds_GPa": [50.7, 57.1], "universal_anisotropy_index": 0.71, "bulk_over_shear_modulus": 2.33, "young_moduli_along_x_y_z_GPa": [124, 215, 96.9], "linear_compressibilities_along_x_y_z_per_TPa": [2.69, 1.21, 4.38], "longitudinal_sound_speed_km_per_s": 6.03, "transverse_sound_speed_km_per_s": 3.15, "mean_sound_speed_km_per_s": 3.52, "debye_temperature_K": 423, "minimum_lattice_thermal_conductivity_W_per_m_K": 1.1}, "structure": {"cell": {"a": 18.38, "b": 4.127, "c": 9.874, "beta": 102.17}, "sites": [["Ba", "2a", 0, 0, 0], ["Ba", "4i", 0.1494, 0, 0.5028], ["Zr", "4i", 0.2924, 0, 0.1292], ["Zr", "4i", 0.3421, 0, 0.8159], ["Zr", "4i", 0.4624, 0, 0.2915], ["O", "2d", 0, 0.5, 0.5], ["O", "4i", 0.0379, 0, 0.7231], ["O", "4i", 0.1765, 0, 0.1629], ["O", "4i", 0.2377, 0, 0.8991], ["O", "4i", 0.2983, 0, 0.6196], ["O", "4i", 0.35, 0, 0.3198], ["O", "4i", 0.3873, 0, 0.0617], ["O", "4i", 0.4497, 0, 0.8111]], "relaxed_in": "r²SCAN", "starting_structure": "a guess, made by putting other elements into another crystal's structure, and relaxing or resizing it with learned potentials"}, "ground_state": {"method": "r²SCAN", "program": "dft", "energy_above_hull_meV_per_atom": 88, "magnetic_order": "none"}, "run_times": {"this_property": ["r²SCAN relaxation in a fixed cell for the elastic constants, 9 runs (24 atoms, 60 k-points): from 15 s (4 steps) to 38 s (7 steps) on 16 vCPUs (AMD EPYC), summing to 4.2 min."]}}